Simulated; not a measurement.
{"formula": "Ra2Mg3H10", "space_group": "C2/m", "property": "orbital make-up of the electronic states", "method": {"name": "r²SCAN, with Löwdin's projections of the states", "program": "our DFT code", "known_error": "In our tests on 61 crystals, our DFT code and VASP agreed within 0.05 eV on a centre and 1 point on a share nine times in ten, but another choice of orbitals often changes a share by 10 to 60% of itself, and typically moves a centre by 0.1 eV, or by 0.3 for an early metal's d and 0.7 for a metal's p."}, "notes": ["Our DFT code projects the states on free atoms' orbitals, made orthogonal by Löwdin's method, and our own script averages over energy, so counts and shares are approximate.", "A shell's centre is the mean energy of the middle 80% of its filled states, over all its element's atoms, and its marks are the means around their 10% and 90% points. Its count includes its share of the bonds, so a formally empty shell has one too.", "Energies are from the valence-band top, and states are counted down to −12 eV. A shell may have gaps between its marks, so its centre is a mean and needn't be a level. Weight in a distant band can pull a mark far out, and the centre too.", "The shares of the highest filled and the lowest empty state are means over any states that are degenerate with them. Those within 0.3 eV can differ, since a flatter band nearby can outweigh that state.", "The empty d shell of Ra is projected on for the shares, and not for the counts.", "The d shell of Ra is wide enough to take in part of the neighbours' states, so its weight in the filled states can be too high.", "The values leave out spin–orbit coupling.", "The remaining notes are on the crystal's structure and ground state.", "Nearly all the compounds of Ra from which the hull is built are copies of like elements' compounds, so a missing competing phase is likelier than usual.", "The gap in r²SCAN is typically 20 to 30% too narrow, by our tests."], "caution": "Some of these results are doubtful; see the notes after them.", "structure": {"cell": {"a": 18.17, "b": 5.933, "c": 8.066, "beta": 111.96}, "sites": [["Ra", "4i", 0.114, 0, 0.7249], ["Ra", "4i", 0.2128, 0, 0.303], ["Mg", "4g", 0, 0.2475, 0], ["Mg", "4i", 0.3272, 0, 0.9908], ["Mg", "4i", 0.4281, 0, 0.5573], ["H", "4e", 0.25, 0.25, 0], ["H", "4h", 0, 0.2876, 0.5], ["H", "4i", 0.0244, 0, 0.1743], ["H", "4i", 0.2694, 0, 0.7349], ["H", "4i", 0.3649, 0, 0.2514], ["H", "4i", 0.4766, 0, 0.8235], ["H", "8j", 0.108, 0.2471, 0.0149], ["H", "8j", 0.1479, 0.2678, 0.4836]], "relaxed_in": "r²SCAN", "starting_structure": "a guess, made by putting other elements into another crystal's structure, with its cell estimated from like compounds, by learned potentials and a fit to DFT's volumes"}, "values": {"filled_shells": {"H 1s": {"electrons_per_atom": 1.7, "centre_eV": -1.72, "lower_mark_eV": -4.1, "upper_mark_eV": -0.4}}, "shares_within_0.3_eV_of_the_valence_band_top_percent": {"H 1s": 86, "Ra 6d": 9, "the rest": 4}, "shares_within_0.3_eV_of_the_conduction_band_bottom_percent": {"Ra 6d": 49, "H 1s": 5, "the rest": 46}, "shares_of_the_highest_filled_state_percent": {"H 1s": 90, "Ra 6d": 6, "the rest": 4}, "shares_of_the_lowest_empty_state_percent": {"Ra 6d": 37, "H 1s": 2, "the rest": 61}}, "ground_state": {"method": "r²SCAN", "program": "our DFT code", "energy_above_hull_meV_per_atom": 0, "magnetic_order": "none"}, "notes_on_the_results": {"notes": ["The rest of the states lies in shells that aren't named, such as most elements' outer s, or in no orbital, as between the atoms. At the conduction-band bottom it is so large that the named shells are a poor description. Most metals' empty p shells aren't projected on, so their neighbours' counts and shares take in part of that weight."]}, "run_times": {"this_property": ["Our DFT code, r²SCAN single point with density of states, 2 runs (30 atoms, 100 k-points, 800-point k-mesh for the density of states): 84 s to 1.9 min each on 16 vCPUs (Intel Xeon).", "Of these, the runs added for the analysis of the shells (methods run: r²SCAN) used 30 vCPU-minutes.", "Of these, the runs added for the analysis of the band edges (methods run: r²SCAN) used 22 vCPU-minutes.", "A calculation may also rest on runs that weren't added for it."]}}